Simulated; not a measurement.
{"material": "amorphous As₄₅Te₅₅", "family": "chalcogenide glasses", "design": {"Ge": 0, "As": 45, "Sb": 0, "Si": 0, "Ga": 0, "chalcogens": {"Te": 100}}, "nominal_atomic_percent": {"As": 45, "Te": 55.0}, "method": "One small cell of this glass, which a learned potential quenched from the melt. r²SCAN-D3 in the DFT code relaxed the atoms without spin, in a cell whose volume the potential had set, and HSE06 was run on the result. A gap lies between a cell's highest filled and lowest empty levels at Γ. The gap without tail states leaves about four orbitals per hundred atoms out of each band. The formation energy is from the elements' crystals, with no correction. The quench is many orders of magnitude faster than any real melt's, and the glass has no hydrogen or pores, so a deposited film may be denser or lighter. This composition may crystallise or unmix when it is really melted. In tests r²SCAN-D3 lowered the potential's resting cells by 20 to 75 meV/atom, so the potential's structures are approximate.", "check_against_measurements": "None of these values has been checked against measurements.", "atoms_in_the_cell": {"As": 36, "Te": 44}, "shows_crystalline_order": false, "formation_energy_ev_per_atom": 0.107, "r2scan_gap_ev": 0.738, "r2scan_gap_without_tail_states_ev": 1.053, "hse06_gap_ev": 1.005, "hse06_gap_without_tail_states_ev": 1.376, "relaxation": {"converged": true, "steps": 24, "energy_change_ev": -3.365, "largest_force_left_ev_per_angstrom": 0.036}, "structure_from_the_learned_potential": {"cubic_cell_side_angstrom": 13.676, "positions_angstrom": {"As": [[4.469, 4.132, 3.038], [7.388, 4.1, 10.086], [6.396, 9.116, 4.727], [1.87, 2.23, 9.38], [5.132, 12.358, 11.933], [10.188, 1.267, 5.282], [11.24, 0.615, 3.074], [9.668, 4.244, 2.809], [4.982, 4.296, 10.678], [10.926, 10.75, 2.105], [11.483, 12.175, 10.547], [8.426, 9.895, 5.932], [1.226, 12.084, 1.642], [11.265, 2.679, 1.679], [4.914, 11.123, 0.41], [9.148, 12.991, 11.049], [10.966, 3.666, 8.315], [11.913, 2.861, 6.131], [7.15, 2.853, 7.958], [7.298, 10.507, 2.873], [8.12, 6.346, 9.269], [2.647, 9.882, 8.544], [0.526, 4.191, 10.253], [9.564, 9.499, 8.918], [0.332, 6.332, 7.205], [2.691, 12.642, 11.408], [1.611, 3.043, 4.882], [8.664, 11.866, 4.437], [13.045, 8.624, 7.732], [2.544, 10.417, 0.316], [9.218, 8.959, 2.389], [2.794, 1.484, 11.567], [10.077, 8.5, 4.706], [4.769, 12.875, 2.186], [1.188, 9.817, 6.496], [5.265, 1.887, 11.307]], "Te": [[10.297, 8.978, 11.415], [2.014, 6.168, 9.238], [2.467, 12.492, 8.817], [8.159, 2.609, 4.317], [7.203, 6.643, 3.958], [13.015, 12.342, 13.394], [12.002, 10.284, 4.469], [6.918, 4.863, 13.662], [9.476, 1.974, 13.5], [1.869, 4.488, 2.73], [3.993, 7.643, 12.18], [13.143, 0.572, 6.783], [7.804, 11.533, 9.199], [10.035, 6.255, 0.441], [11.595, 5.339, 4.252], [12.557, 6.627, 1.744], [1.45, 7.038, 13.255], [4.053, 2.136, 4.719], [3.234, 11.511, 3.991], [9.383, 1.549, 8.509], [3.055, 9.03, 2.527], [0.533, 9.262, 10.011], [2.736, 0.557, 1.197], [5.616, 5.597, 6.026], [5.032, 2.886, 0.733], [1.415, 4.317, 12.745], [5.966, 7.407, 8.124], [0.134, 0.794, 3.982], [11.901, 6.785, 10.6], [9.522, 5.538, 7.158], [5.653, 0.86, 8.874], [8.065, 13.605, 1.131], [5.093, 11.378, 6.377], [8.818, 11.445, 13.176], [11.182, 11.415, 8.019], [1.962, 7.516, 5.505], [5.724, 10.12, 10.62], [6.756, 13.387, 5.435], [10.721, 4.598, 11.956], [12.655, 9.443, 0.597], [13.439, 1.405, 12.734], [12.603, 0.875, 10.089], [5.351, 7.016, 0.858], [3.791, 3.814, 8.332]]}}, "structure_relaxed_by_dft": {"cubic_cell_side_angstrom": 13.676, "positions_angstrom": {"As": [[4.242, 4.02, 3.226], [7.388, 3.785, 10.267], [6.515, 9.296, 4.819], [2.041, 2.046, 9.35], [5.248, 11.97, 12.14], [10.272, 1.295, 5.271], [11.189, 0.966, 2.969], [9.605, 4.516, 2.968], [4.99, 3.947, 10.838], [10.929, 11.018, 2.103], [11.346, 12.394, 10.501], [8.524, 10.265, 5.981], [1.223, 11.903, 1.471], [11.05, 3.025, 1.602], [4.776, 10.458, 0.353], [9.015, 13.211, 11.047], [10.875, 3.474, 8.556], [11.84, 2.937, 6.296], [7.16, 2.701, 8.04], [7.413, 10.429, 2.783], [8.03, 6.085, 9.556], [2.519, 9.642, 8.88], [0.579, 3.947, 10.283], [9.575, 9.685, 8.815], [0.13, 6.464, 7.528], [2.829, 12.438, 11.538], [0.954, 3.052, 4.637], [8.593, 12.04, 4.249], [12.883, 8.823, 7.84], [2.336, 10.183, 0.033], [9.451, 9.039, 2.58], [2.886, 1.273, 11.602], [10.273, 8.877, 4.945], [4.875, 12.249, 2.059], [1.216, 9.859, 6.734], [5.308, 1.527, 11.307]], "Te": [[10.486, 9.177, 11.186], [1.898, 6.105, 9.461], [2.738, 12.267, 8.949], [8.309, 2.858, 4.523], [7.337, 6.905, 4.107], [13.298, 12.367, 13.117], [12.103, 10.71, 4.506], [7.116, 4.619, 0.596], [9.277, 2.136, 13.478], [1.759, 4.736, 2.772], [5.111, 7.402, 12.003], [13.204, 0.794, 6.965], [7.789, 11.815, 9.137], [9.951, 6.592, 0.31], [11.962, 5.113, 4.114], [12.252, 6.899, 1.796], [2.295, 6.966, 12.637], [3.468, 2.125, 4.871], [3.467, 10.823, 3.758], [9.32, 1.311, 8.453], [2.297, 8.002, 1.549], [0.164, 9.639, 10.14], [3.002, 0.17, 1.131], [5.604, 5.593, 5.869], [4.79, 3.135, 0.748], [1.127, 3.991, 12.854], [5.977, 7.073, 8.153], [0.077, 0.92, 3.303], [12.339, 6.93, 10.799], [9.5, 5.444, 7.464], [5.608, 0.661, 8.8], [7.789, 0.122, 0.959], [4.661, 11.98, 6.054], [8.834, 11.612, 13.22], [11.138, 11.677, 7.96], [1.683, 7.521, 5.672], [6.032, 9.984, 10.62], [6.58, 13.586, 4.94], [10.588, 4.922, 11.815], [12.561, 9.772, 0.508], [13.178, 1.619, 13.129], [12.746, 0.95, 9.963], [6.081, 7.232, 0.986], [3.925, 3.633, 8.422]]}}, "run_times": ["a learned potential's quench at 0.5 K/ps in LAMMPS, 4 melts to a run, 4 runs (400 atoms): 4,947 to 4,981 s each on 4 vCPUs (Intel Xeon).", "a learned potential's quench of 6 small cells in LAMMPS (80 atoms): 234 s on 4 vCPUs (AMD EPYC).", "r²SCAN-D3 relaxation, 6 runs (80 atoms): 118 to 449 s each on 16 vCPUs (AMD EPYC, Intel Xeon).", "r²SCAN-D3 single point, 6 runs (80 atoms): 11 to 20 s each on 16 vCPUs (AMD EPYC, Intel Xeon).", "HSE06 single point, 6 runs (80 atoms): 24 to 90 s each on 16 vCPUs (AMD EPYC, Intel Xeon)."]}